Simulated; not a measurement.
{"formula": "Ba3Pt4Ga4", "space_group": "Cmcm", "property": "Bader charges", "method": {"name": "r²SCAN, with Bader's analysis of the density", "program": "our DFT code", "known_error": "In our tests on over 100 crystals, our DFT code's and VASP's mean charges of an element differed by 0.01 e in the median, and by about 0.3 e at most, in perchlorates, where our DFT code's match a calculation with all the electrons."}, "notes": ["Sites are numbered by element in the order of the structure's list, and are given only where an element's atoms differ by 0.05 e or more.", "A Bader charge is not an oxidation state: in a salt it's usually smaller, and in an alloy it also counts how the atoms share the space.", "Our own script averages the atoms' charges, and gives any maximum of the density on a bond between two like atoms of a non-metal or metalloid to those atoms.", "Electrons between the atoms, as in an electride, count as an atom's unless the density has a maximum there.", "The values leave out spin–orbit coupling."], "values": {"mean_charges_e": {"Ba": 1.28, "Pt": -1.39, "Ga": 0.43}, "charges_of_unlike_sites_e": {"Ba1": 1.24, "Ba2": 1.3}, "mean_basin_volumes_Å3": {"Ba": 27.2, "Pt": 29.8, "Ga": 15.5}}, "structure": {"cell": {"a": 10.563, "b": 8.142, "c": 12.231}, "sites": [["Ba", "4c", 0, -0.0159, 0.25], ["Ba", "8e", 0.226, 0, 0], ["Pt", "8f", 0, 0.3215, 0.5749], ["Pt", "8g", 0.191, 0.3073, 0.25], ["Ga", "8f", 0, 0.358, 0.1251], ["Ga", "8g", 0.1323, 0.61, 0.25]], "relaxed_in": "r²SCAN", "starting_structure": "a guess, made by putting other elements into another crystal's structure, and relaxing or resizing it with learned potentials"}, "ground_state": {"method": "r²SCAN", "program": "our DFT code", "energy_above_hull_meV_per_atom": 56, "magnetic_order": "none"}, "run_times": {"this_property": ["Our DFT code, r²SCAN single point with Bader charges (22 atoms, 180 k-points): 19 s on 16 vCPUs (AMD EPYC)."]}}